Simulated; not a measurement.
{"material": "P2/c YTaO₄(001) on P2₁/c Bi₂O₃(010)", "family": "junctions of semiconductors and insulators", "design": {"substrate": "Bi2O3", "film": "YTaO4", "fit": 1}, "method": "One abrupt interface between two stoichiometric slabs in vacuum, at 0 K, with the film strained to the substrate. Indices are on the axes of each space group's standard setting. Each crystal was relaxed beforehand in r²SCAN+rVV10 in VASP. The learned potential PET-MAD ranked its faces and endings, and with D3 chose the arrangement, and but for magnetic metals and some other magnets set the film's thinning and inner displacements and each slab's far face, which DFT holds as they are. r²SCAN+rVV10 in our DFT code (PAW, 480 eV, dipole correction) relaxed up to 6 Å on each side of the interface, and the same atoms of each slab alone, for up to three pairs of endings. The values are those of the pair with the highest work of separation less the cost of its two cuts, which is the potential's less what the bare slabs gain in DFT. Band edges are those of the unstrained bulk crystals in HSE06, plus any spin–orbit shift, lined up by the atoms' potentials in each slab's middle, and followed to the interface along any field there. The spin–orbit shifts of Bi₂O₃ are HSE06's own, on that build. They're how far the whole zone's edges move, against the mean potential, when the coupling is turned on. The spin–orbit shifts of YTaO₄ are from r²SCAN in VASP.", "check_against_measurements": {"summary": "The valence offsets were compared with published measurements on 103 pairs, whatever face was measured, and the conduction offsets on 40, many of them derived from measured gaps. They were 0.91 and 0.93 eV off (root mean square). Half of the valence offsets were within 0.38 eV, but 19 missed by over 1 eV, and the worst by 3.9 eV. Sorted afterwards, those with a face that is said to be made neutral by a partly filled plane, or with a warning of a field, did no better than predicting no change, and those with a gap of over 6 eV were about 1.2 eV off. The work and the dipole are unchecked. About a fifth of the library was added after this comparison: most of its magnets, ordered alloys and semimetals, every crystal of over 24 atoms, and those with Pr, Nd or a noble gas.", "properties": {"valence offset": {"bar": "missed, with a mean error in a change of 0.92 eV, against a bar of 0.35 and 1.76 for predicting no change", "least_change_taken_as_resolved": "0.95 eV"}, "conduction offset": {"bar": "missed, with a mean error in a change of 0.70 eV, against a bar of 0.35 and 1.42 for predicting no change", "least_change_taken_as_resolved": "0.95 eV"}}}, "warnings": ["Nothing tests how far the two crystals would react in time, or whether this interface could be grown. Other faces, endings or oxygen contents can give very different values."], "caution": "Some of these results are doubtful; see the notes after them.", "substrate": {"formula": "Bi2O3", "space_group": "P2_1/c", "lattice_lengths_A": [5.869, 8.058, 7.445], "face": "(010)", "cells_in_the_ending": 1, "outer_planes_before_relaxing": "BiO, BiO₂ at 1.3 Å, BiO₂ at 2.0 Å", "on_the_relaxed_bare_face": "each element's outermost atom lies at a depth of 0.0 Å for O and 0.1 Å for Bi", "hse06_gap_eV": 2.94, "r2scan_rvv10_gap_without_spin_orbit_coupling_eV": 2.6, "spin_orbit_coupling_included": true, "bare_ionisation_energy_eV": 5.73, "bare_electron_affinity_eV": 2.79}, "film": {"formula": "YTaO4", "space_group": "P2/c", "lattice_lengths_A": [5.108, 5.432, 5.293], "face": "(001)", "cells_in_the_ending": 1, "outer_planes_before_relaxing": "O, O at 0.5 Å, YTa at 1.3 Å, O at 2.1 Å (the cut goes through a plane of O₂, and leaves it partly filled, with O)", "on_the_relaxed_bare_face": "each element's outermost atom lies at a depth of 0.0 Å for O, 1.0 Å for Y and 1.1 Å for Ta", "note": "The lattice lengths are the unstrained crystal's, and the bare levels the strained film's.", "hse06_gap_eV": 5.63, "r2scan_rvv10_gap_without_spin_orbit_coupling_eV": 4.56, "spin_orbit_coupling_included": true, "bare_ionisation_energy_eV": 8.61, "bare_electron_affinity_eV": 2.98}, "fit": "3 cells of YTaO₄(001) on 2 of Bi₂O₃(010), with [110] along [001], in 80.6 Å² and 226 atoms; the film is strained by −0.1% and −3.1% in the plane and +1.3% along its normal", "values": {"valence_offset_eV": -1.23, "conduction_offset_eV": 1.46, "work_of_separation_J_per_m2": 0.67, "shortest_distance_across_A": 2.07, "interface_dipole_eV": 1.65, "alignment": "straddling (type I), with the lower conduction edge in Bi₂O₃ and the higher valence edge in Bi₂O₃"}, "standard_errors": {}, "definitions": {"valence_offset_eV": "The film's valence edge less the substrate's.", "conduction_offset_eV": "The film's conduction edge less the substrate's.", "work_of_separation_J_per_m2": "The energy to part the interface into two relaxed slabs, with the film still strained.", "shortest_distance_across_A": "The shortest distance between an atom of the substrate and one of the film.", "interface_dipole_eV": "How far joining raises the film's levels against the substrate's, from where a common vacuum level puts them."}, "search": ["the learned potential PET-MAD, with D3's dispersion, relaxed 32 placings, and has a work of separation of 0.58 J/m² for this one", "Bi₂O₃ ends, before relaxing and in one cell of its face, in BiO, BiO₂ at 1.3 Å, BiO₂ at 2.0 Å", "YTaO₄ ends, before relaxing and in one cell of its face, in O, O at 0.5 Å, YTa at 1.3 Å, O at 2.1 Å (the cut goes through a plane of O₂, and leaves it partly filled, with O)"], "other_endings": [], "bonding": "shortest distance across 2.07 Å (Ta–O, the film's atom first); contacts within 1.17 times their covalent radii and 0.7 Å of both atoms' shortest: Ta–O 1.2 per nm² at 2.07 Å, Y–O 2.5 per nm² at 2.19–2.31 Å, O–Bi 1.2 per nm² at 2.23 Å", "structure": {"cell_A": [[2.871, 6.869, 0.0], [-8.868, 6.869, 0.0], [0.0, 0.0, 53.76]], "symbols": "O Bi O Bi O O Bi O Bi O O Bi O Bi O O Bi O Bi O O Bi O Bi O O Bi O Bi O O Bi O Bi O O Bi O Bi O O Bi O Bi O O Bi O Bi O O Bi O Bi O O Bi O Bi O O Bi O Bi O O Bi O Bi O O Bi O Bi O O Bi O Bi O O Bi O Bi O O Bi O Bi O O Bi O Bi O O Bi O Bi O O O Y Ta O O O O Y Ta O O O O Y Ta O O O O Y Ta O O O O Y Ta O O O O Y Ta O O O O Y Ta O O O O Y Ta O O O O Y Ta O O O O Y Ta O O O O Y Ta O O O O Y Ta O O O O Y Ta O O O O Y Ta O O O O Y Ta O O O O Y Ta O O O O Y Ta O O O O Y Ta O O O O Y Ta O O O O Y Ta O O O O Y Ta O O", "substrate_atoms": 100, "positions_from_the_learned_potential_A": [[0.53, 4.81, 7.37], [2.36, 5.8, 7.44], [-2.49, 4.24, 8.43], [0.43, 8.69, 8.57], [-1.5, 6.9, 8.72], [1.58, 6.76, 9.18], [-0.53, 4.85, 9.2], [-0.56, 2.51, 9.32], [-2.48, 7.73, 10.39], [-0.49, 8.89, 10.44], [-2.01, 5.47, 11.39], [-3.91, 4.39, 11.49], [0.96, 6.01, 12.59], [0.82, 8.4, 12.61], [0.05, 3.36, 12.72], [-3.05, 3.51, 13.23], [-0.94, 5.33, 13.35], [-1.09, 7.73, 13.36], [0.92, 2.51, 14.48], [-1.03, 1.42, 14.6], [0.41, 4.86, 15.38], [2.35, 5.94, 15.5], [-2.52, 4.29, 16.62], [-2.38, 1.9, 16.63], [-1.61, 6.95, 16.75], [1.49, 6.79, 17.26], [-0.62, 4.97, 17.38], [-0.47, 2.58, 17.39], [-2.48, 7.8, 18.51], [-0.53, 8.88, 18.63], [-1.97, 5.45, 19.41], [-3.91, 4.36, 19.53], [0.96, 6.01, 20.65], [0.82, 8.4, 20.66], [0.05, 3.36, 20.78], [-3.05, 3.51, 21.29], [-0.93, 5.33, 21.4], [-1.08, 7.71, 21.41], [0.91, 2.46, 22.53], [-1.05, 1.41, 22.64], [0.41, 4.68, 23.47], [2.41, 5.94, 23.44], [-2.47, 4.27, 24.65], [0.39, 8.59, 24.81], [-1.61, 6.88, 24.84], [1.45, 6.69, 25.15], [-0.49, 4.83, 25.42], [-0.59, 2.53, 25.42], [-2.48, 7.82, 26.59], [-0.33, 8.31, 26.87], [-5.34, 4.81, 7.37], [-3.51, 5.8, 7.44], [-5.48, 11.11, 8.43], [-5.44, 8.69, 8.57], [-7.37, 6.9, 8.72], [-4.29, 6.76, 9.18], [-3.53, 11.72, 9.2], [-3.56, 9.38, 9.32], [-8.35, 7.73, 10.39], [-6.36, 8.89, 10.44], [-5.0, 12.34, 11.39], [-6.91, 11.26, 11.49], [-4.91, 6.01, 12.59], [-5.05, 8.4, 12.61], [-2.95, 10.22, 12.72], [-6.05, 10.38, 13.23], [-6.81, 5.33, 13.35], [-6.96, 7.73, 13.36], [-2.08, 9.38, 14.48], [-4.03, 8.29, 14.6], [-5.46, 4.86, 15.38], [-3.52, 5.94, 15.5], [-5.52, 11.16, 16.62], [-5.38, 8.77, 16.63], [-7.48, 6.95, 16.75], [-4.38, 6.79, 17.26], [-3.62, 11.84, 17.38], [-3.47, 9.44, 17.39], [-8.35, 7.8, 18.51], [-6.4, 8.88, 18.63], [-4.97, 12.32, 19.41], [-6.91, 11.23, 19.53], [-4.91, 6.01, 20.65], [-5.05, 8.4, 20.66], [-2.95, 10.22, 20.78], [-6.05, 10.38, 21.29], [-6.81, 5.37, 21.39], [-7.0, 7.72, 21.26], [-2.05, 9.44, 22.53], [-4.23, 8.5, 22.77], [-5.32, 4.77, 23.46], [-3.34, 5.92, 23.64], [-5.28, 11.13, 24.4], [-5.18, 8.92, 24.67], [-7.35, 6.88, 24.35], [-4.42, 6.74, 25.27], [-6.36, 5.17, 25.27], [-3.23, 9.42, 25.38], [-8.28, 7.96, 26.43], [-7.28, 9.6, 27.24], [-1.12, 7.66, 46.39], [-4.53, 9.43, 46.27], [-3.38, 2.85, 45.32], [-3.87, 10.9, 45.38], [-3.39, 7.07, 44.56], [-2.49, 10.13, 44.26], [-0.95, 8.04, 43.75], [-3.03, 4.35, 43.55], [-2.97, 8.4, 42.68], [-4.55, 4.92, 42.63], [-1.89, 1.87, 41.82], [-1.9, 10.21, 41.46], [-1.36, 7.56, 41.18], [-4.2, 9.03, 40.81], [-3.16, 2.48, 39.99], [-3.55, 10.59, 40.01], [-5.1, 11.13, 39.16], [-2.38, 9.7, 38.72], [-5.56, 5.25, 38.6], [-2.84, 3.82, 38.17], [-2.77, 7.89, 37.34], [-4.39, 4.36, 37.31], [-3.74, 5.92, 36.52], [-1.66, 9.69, 36.08], [-6.04, 4.72, 35.92], [-3.96, 8.49, 35.49], [-0.06, 8.81, 34.67], [-3.31, 10.05, 34.69], [-4.86, 10.59, 33.83], [-2.1, 9.18, 33.47], [-5.34, 4.73, 33.24], [-2.57, 3.3, 32.82], [-2.52, 7.39, 31.98], [-4.12, 3.86, 32.0], [-3.36, 5.35, 31.07], [-1.56, 9.2, 30.92], [-2.94, 11.27, 30.55], [-3.83, 7.87, 30.02], [0.01, 8.49, 29.11], [-3.5, 9.69, 29.54], [-4.81, 10.24, 28.41], [-2.05, 9.57, 28.4], [-5.99, 5.37, 46.39], [2.34, 7.14, 46.27], [-5.38, 7.43, 45.32], [0.12, 1.74, 45.38], [-5.39, 11.64, 44.56], [-7.36, 7.84, 44.26], [-5.82, 5.75, 43.75], [-5.03, 8.93, 43.55], [-7.84, 6.11, 42.68], [-6.55, 9.5, 42.63], [-3.89, 6.45, 41.82], [-6.77, 7.92, 41.46], [-6.23, 5.28, 41.18], [2.67, 6.74, 40.81], [-5.16, 7.06, 39.99], [0.45, 1.43, 40.01], [-1.1, 1.97, 39.16], [-7.25, 7.41, 38.72], [-7.56, 9.83, 38.6], [-4.84, 8.4, 38.17], [-4.77, 12.46, 37.34], [-6.39, 8.94, 37.31], [-5.74, 10.5, 36.52], [-6.53, 7.4, 36.08], [0.83, 2.43, 35.92], [-5.96, 13.07, 35.49], [-4.93, 6.52, 34.67], [-8.18, 7.76, 34.69], [-0.86, 1.43, 33.83], [-6.97, 6.9, 33.47], [-7.33, 9.34, 33.19], [-4.58, 7.86, 32.81], [-4.55, 11.95, 32.05], [-6.11, 8.48, 31.98], [-5.26, 9.91, 31.09], [-6.45, 6.89, 30.94], [-7.74, 8.94, 30.46], [-5.86, 12.41, 30.16], [-4.83, 6.07, 29.38], [-8.17, 7.22, 29.57], [-0.68, 0.89, 28.41], [-6.82, 6.77, 28.38], [0.88, 3.08, 46.39], [-2.53, 4.85, 46.27], [1.49, 5.14, 45.32], [-1.87, 6.32, 45.38], [-1.39, 2.49, 44.56], [-0.5, 5.55, 44.26], [1.05, 3.46, 43.75], [1.84, 6.64, 43.55], [-0.97, 3.82, 42.68], [0.32, 7.21, 42.63], [-5.89, 11.03, 41.82], [0.1, 5.63, 41.46], [0.64, 2.99, 41.18], [-2.2, 4.45, 40.81], [1.71, 4.77, 39.99], [-1.55, 6.01, 40.01], [-3.1, 6.55, 39.16], [-0.38, 5.12, 38.72], [-0.69, 7.54, 38.6], [2.03, 6.11, 38.17], [-0.77, 3.31, 37.34], [0.48, 6.65, 37.31], [1.13, 8.21, 36.52], [0.34, 5.11, 36.08], [-1.17, 7.01, 35.92], [-1.96, 3.91, 35.49], [-6.93, 11.1, 34.67], [-1.31, 5.47, 34.69], [-2.86, 6.01, 33.83], [-0.11, 4.6, 33.46], [-0.46, 7.03, 33.15], [2.26, 5.59, 32.84], [-0.54, 2.81, 31.97], [0.77, 6.18, 31.92], [1.54, 7.66, 31.04], [0.36, 4.63, 30.87], [-0.95, 6.73, 30.36], [-1.77, 3.3, 29.98], [-6.97, 10.65, 29.05], [-1.4, 5.08, 29.41], [-2.87, 5.53, 28.36], [0.01, 4.98, 28.25]], "relaxed_positions_A": [[0.53, 4.81, 7.37], [2.36, 5.8, 7.44], [-2.49, 4.24, 8.43], [0.43, 8.69, 8.57], [-1.5, 6.9, 8.72], [1.58, 6.76, 9.18], [-0.53, 4.85, 9.2], [-0.56, 2.51, 9.32], [-2.48, 7.73, 10.39], [-0.49, 8.89, 10.44], [-2.01, 5.47, 11.39], [-3.91, 4.39, 11.49], [0.96, 6.01, 12.59], [0.82, 8.4, 12.61], [0.05, 3.36, 12.72], [-3.05, 3.51, 13.23], [-0.94, 5.33, 13.35], [-1.09, 7.73, 13.36], [0.92, 2.51, 14.48], [-1.03, 1.42, 14.6], [0.41, 4.86, 15.38], [2.35, 5.94, 15.5], [-2.52, 4.29, 16.62], [-2.38, 1.9, 16.63], [-1.61, 6.95, 16.75], [1.49, 6.79, 17.26], [-0.62, 4.97, 17.38], [-0.47, 2.58, 17.39], [-2.48, 7.8, 18.51], [-0.53, 8.88, 18.63], [-1.97, 5.45, 19.41], [-3.91, 4.36, 19.53], [0.96, 6.01, 20.65], [0.82, 8.4, 20.66], [0.05, 3.36, 20.78], [-3.05, 3.51, 21.29], [-0.93, 5.33, 21.39], [-1.08, 7.72, 21.39], [0.91, 2.45, 22.52], [-1.05, 1.44, 22.66], [0.4, 4.71, 23.5], [2.42, 5.88, 23.41], [-2.47, 4.29, 24.63], [0.42, 8.69, 24.78], [-1.62, 6.91, 24.78], [1.51, 6.75, 25.15], [-0.54, 4.96, 25.41], [-0.61, 2.59, 25.58], [-2.45, 7.88, 26.57], [-0.32, 8.29, 26.82], [-5.34, 4.81, 7.37], [-3.51, 5.8, 7.44], [-5.48, 11.11, 8.43], [-5.44, 8.69, 8.57], [-7.37, 6.9, 8.72], [-4.29, 6.76, 9.18], [-3.53, 11.72, 9.2], [-3.56, 9.38, 9.32], [-8.35, 7.73, 10.39], [-6.36, 8.89, 10.44], [-5.0, 12.34, 11.39], [-6.91, 11.26, 11.49], [-4.91, 6.01, 12.59], [-5.05, 8.4, 12.61], [-2.95, 10.22, 12.72], [-6.05, 10.38, 13.23], [-6.81, 5.33, 13.35], [-6.96, 7.73, 13.36], [-2.08, 9.38, 14.48], [-4.03, 8.29, 14.6], [-5.46, 4.86, 15.38], [-3.52, 5.94, 15.5], [-5.52, 11.16, 16.62], [-5.38, 8.77, 16.63], [-7.48, 6.95, 16.75], [-4.38, 6.79, 17.26], [-3.62, 11.84, 17.38], [-3.47, 9.44, 17.39], [-8.35, 7.8, 18.51], [-6.4, 8.88, 18.63], [-4.97, 12.32, 19.41], [-6.91, 11.23, 19.53], [-4.91, 6.01, 20.65], [-5.05, 8.4, 20.66], [-2.95, 10.22, 20.78], [-6.05, 10.38, 21.29], [-6.81, 5.36, 21.38], [-7.01, 7.73, 21.25], [-2.05, 9.43, 22.53], [-4.27, 8.48, 22.77], [-5.31, 4.73, 23.44], [-3.38, 5.91, 23.59], [-5.37, 11.1, 24.45], [-5.2, 8.85, 24.66], [-7.35, 6.78, 24.25], [-4.44, 6.73, 25.23], [-6.37, 5.11, 25.26], [-3.24, 9.41, 25.27], [-8.45, 7.8, 26.37], [-7.43, 8.94, 28.03], [-1.08, 7.75, 46.26], [-4.48, 9.52, 46.14], [-3.34, 2.94, 45.2], [-3.83, 10.99, 45.25], [-3.35, 7.15, 44.43], [-2.45, 10.22, 44.13], [-0.91, 8.13, 43.62], [-2.99, 4.43, 43.42], [-2.93, 8.49, 42.55], [-4.51, 5.01, 42.5], [-1.85, 1.96, 41.69], [-1.85, 10.3, 41.34], [-1.32, 7.65, 41.05], [-4.15, 9.12, 40.68], [-3.12, 2.57, 39.86], [-3.5, 10.68, 39.88], [-5.05, 11.22, 39.03], [-2.33, 9.79, 38.59], [-5.51, 5.33, 38.48], [-2.8, 3.9, 38.04], [-2.73, 7.97, 37.21], [-4.34, 4.45, 37.19], [-3.69, 6.01, 36.39], [-1.61, 9.78, 35.95], [-6.0, 4.8, 35.8], [-3.92, 8.58, 35.36], [-0.02, 8.9, 34.54], [-3.27, 10.14, 34.56], [-4.82, 10.68, 33.7], [-2.07, 9.25, 33.32], [-5.29, 4.81, 33.13], [-2.54, 3.37, 32.72], [-2.47, 7.43, 31.83], [-4.1, 3.89, 31.88], [-3.3, 5.36, 30.95], [-1.47, 9.22, 30.78], [-2.9, 11.28, 30.46], [-3.69, 7.91, 29.81], [0.16, 8.45, 29.08], [-3.45, 9.75, 29.37], [-4.8, 10.26, 28.26], [-2.01, 9.76, 28.22], [-5.95, 5.46, 46.26], [2.38, 7.23, 46.14], [-5.33, 7.52, 45.2], [0.17, 1.83, 45.25], [-5.35, 11.73, 44.43], [-7.32, 7.93, 44.13], [-5.78, 5.84, 43.62], [-4.99, 9.01, 43.42], [-7.8, 6.2, 42.55], [-6.51, 9.59, 42.5], [-3.85, 6.54, 41.69], [-6.72, 8.01, 41.34], [-6.19, 5.36, 41.05], [2.71, 6.83, 40.68], [-5.12, 7.15, 39.86], [0.49, 1.52, 39.88], [-1.06, 2.06, 39.03], [-7.2, 7.5, 38.59], [-7.51, 9.91, 38.48], [-4.8, 8.48, 38.04], [-4.73, 12.55, 37.21], [-6.34, 9.03, 37.19], [-5.69, 10.59, 36.39], [-6.48, 7.49, 35.95], [0.87, 2.51, 35.8], [-5.92, 13.16, 35.36], [-4.89, 6.61, 34.54], [-8.14, 7.85, 34.56], [-0.82, 1.52, 33.7], [-6.93, 6.99, 33.3], [-7.26, 9.41, 33.15], [-4.51, 7.93, 32.68], [-4.5, 12.07, 31.89], [-6.08, 8.54, 31.88], [-5.28, 9.99, 30.94], [-6.24, 6.97, 30.73], [-7.72, 8.88, 30.58], [-5.72, 12.62, 30.06], [-4.65, 6.01, 29.22], [-7.82, 7.35, 29.29], [-0.68, 0.62, 28.29], [-6.57, 6.46, 28.18], [0.92, 3.17, 46.26], [-2.49, 4.94, 46.14], [1.53, 5.23, 45.2], [-1.83, 6.41, 45.25], [-1.35, 2.57, 44.43], [-0.45, 5.64, 44.13], [1.09, 3.55, 43.62], [1.88, 6.72, 43.42], [-0.93, 3.91, 42.55], [0.36, 7.3, 42.5], [-5.84, 11.12, 41.69], [0.14, 5.72, 41.34], [0.68, 3.07, 41.05], [-2.16, 4.54, 40.68], [1.75, 4.86, 39.86], [-1.5, 6.1, 39.88], [-3.05, 6.64, 39.03], [-0.34, 5.21, 38.59], [-0.64, 7.62, 38.48], [2.07, 6.19, 38.04], [-0.73, 3.39, 37.21], [0.53, 6.74, 37.19], [1.18, 8.3, 36.39], [0.38, 5.2, 35.95], [-1.13, 7.09, 35.8], [-1.92, 4.0, 35.36], [-6.88, 11.19, 34.54], [-1.27, 5.56, 34.56], [-2.82, 6.1, 33.7], [-0.07, 4.67, 33.33], [-0.44, 7.09, 33.07], [2.31, 5.69, 32.72], [-0.51, 2.86, 31.88], [0.79, 6.24, 31.83], [1.4, 7.79, 30.99], [0.47, 4.66, 30.76], [-0.89, 6.7, 30.24], [-1.65, 3.32, 29.84], [-6.83, 10.71, 29.18], [-1.21, 5.06, 29.25], [-2.64, 5.55, 28.17], [0.21, 4.88, 28.11]], "largest_force_eV_per_A": 0.072}, "notes_on_the_results": {"warnings": ["YTaO₄'s bare levels, and so the dipole, are those of its partly filled plane, and may be far from a real surface's. So may the line-up, where the crystals hardly bond.", "The joined cell has rearranged, moving an atom of O in Bi₂O₃ by 1.7 Å, and another search could end elsewhere.", "The crystals have begun to react or mix, and the values include that. These atoms have lost at least half of their shortest bonds to their own crystal, and are bonded to the other: 1 O of Bi₂O₃ (from Bi to Ta).", "The comparison with measurements had no search of the whole zone, and took every spin–orbit shift from r²SCAN, so it doesn't test how the edges of Bi₂O₃ are found here."]}, "run_times": ["structure search with the learned potential PET-MAD and D3 (226 atoms): 931 s on 16 vCPUs (AMD EPYC).", "r²SCAN+rVV10 potentials and edges of a bulk crystal in our DFT code, 2 runs (12 to 20 atoms): 4 to 8 s each on 16 vCPUs (AMD EPYC).", "HSE06 band edges of a bulk crystal in our DFT code (20 atoms): 19 s on 60 vCPUs (Intel Xeon).", "HSE06 band edges of a bulk crystal in our DFT code (12 atoms): 12 s on 16 vCPUs (AMD EPYC).", "r²SCAN+rVV10 relaxation of a slab in our DFT code, 3 runs (100 to 226 atoms): 86 to 1,804 s each on 16 vCPUs (AMD EPYC).", "r²SCAN+rVV10 single point of a slab in our DFT code, 3 runs (100 to 226 atoms): 64 to 434 s each on 16 vCPUs (AMD EPYC, Intel Xeon).", "HSE06 band edges of Bi₂O₃, at listed points and over the zone, in our DFT code (20 atoms): 18 s on 16 vCPUs (AMD EPYC).", "HSE06 band edges of Bi₂O₃ over the zone, without and with spin–orbit coupling, each started from r²SCAN, in our DFT code (20 atoms): 169 s on 16 vCPUs (Intel Xeon).", "HSE06 band edges of YTaO₄, at listed points and over the zone, in our DFT code (12 atoms): 19 s on 16 vCPUs (Intel Xeon)."]}